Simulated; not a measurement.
{"property": "nucleation of a metal on a surface: a small cluster, flat against heaped", "metal": "Bi", "atoms": 3, "substrate": "bare Ge(100), with buckled dimers (p(2×2))", "series": ["Bi clusters on bare Ge(100), with buckled dimers (p(2×2)), by the number of atoms", "Clusters of 3 atoms on bare Ge(100), with buckled dimers (p(2×2)), by the metal", "Clusters of 3 Bi atoms, by the substrate"], "slab": "The slab was cut from the bulk crystal, with 7 atomic layers and an H-capped back. The lowest 2 layers and their H are held. Its cell has 72 atoms. The p(2×2) buckling stands in for the real face's closely related c(4×2).", "method": "Plane-wave PAW DFT, with a dipole correction, a 2×2 k-mesh shifted off Γ and 0.03 eV of Gaussian smearing, from which the energies are extrapolated to none. r²SCAN+rVV10 (cutoff 510 eV) chose the structures. PBEsol (510 eV) and rev-vdW-DF2 (510 eV) relaxed those again wherever they give a value, with no wider search. All are on r²SCAN+rVV10's lattice. In the DFT code each final energy had a search for lower electronic states with collinear spins, which doesn't try every magnetic order. There is no spin–orbit, zero-point or thermal term, and no vibrations were calculated. The free atom is in each method's lowest state, which needn't be the real atom's.", "search": "The learned potentials PET-MAD-S v1.6.0 and PET-OMat-S v1.0.0 (with D3) and a third one relaxed 370 random, grown and altered starts, and any that split or came within 4.3 Å of its periodic image was dropped. r²SCAN+rVV10 at 450 eV on a 1×1 k-mesh shifted off Γ began to relax 14 of their low structures, and went on with 3, of which 2 had the full settings. A potential also chose some of the relaxations' steps, but every structure here ends on DFT's own forces (at most 0.06 eV/Å, or 0.08 in the other relaxed methods). In rev-vdW-DF2 the lone adatom is a lower one, at another site or spin than the one that is printed, from a separate search for its diffusion in the same cell. The clusters had no such search, so that is left out of the agreement on the binding's sign.", "definitions": "A cluster is heaped if an atom sits on top of others, or stands over 1.2 Å above one and clearly further from the slab, so an upright one counts. Any other is called flat, and can be tilted, puckered or even three-dimensional. Either may be a saddle. One under which a bond of the slab has parted counts apart, as reacted. Reactions, alloying and defects weren't searched for. But for their difference, the energies are of the lower of flat and heaped, and a positive binding is a gain.", "known_errors": "This method missed our own marks against measurements. In r²SCAN+rVV10, dimers' binding on metals had a median error of 47% (0.09 eV; always guessing the measured median gives 34%), too strong in 6 of 14, with the right sign in 10 of 11 changes over 0.1 eV. Lone atoms' binding, nearly all on metals, had a median error of 26% (0.53 eV; always guessing the measured median gives 15%), too strong in 21 of 26, with the right sign in 48 of 62 changes over 0.1 eV. Whether the flat cluster of six is the lower gave the observed wetting in 50 of 59 pairs, and wrongly said 'wets' in 9 and 'does not wet' in 0, while guessing that metals alone are wetted gets 50. No nitride, silica or passivated face was among these. A search of twice the effort from another seed, on 25 random pairs of this sort, ended over 0.1 eV lower for 8 of 129 structures and as much higher for 1 (by at most 1.2 eV, or 11% of that one's binding against free atoms). It found 6 forms that the first hadn't, and missed 3. With a denser mesh (and a metal one layer thicker) or a wider sheet, the binding per atom of 12 clusters of four against free atoms moved by at most 0.09 eV (2%). Heaped less flat moved by at most 0.11 eV (10% of its mean size), but for one case whose new search missed the lowest heap, by 2.0 eV.", "doubts": ["Some of these results are doubtful; see the notes after them."], "energies_eV": {"heaped less flat, for the whole cluster (positive if flat is lower)": {"r²SCAN+rVV10": 0.52, "PBEsol": 0.58, "rev-vdW-DF2": 0.59}, "binding per atom, against lone adatoms": {"r²SCAN+rVV10": 0.43, "PBEsol": 0.42, "rev-vdW-DF2": 0.31}, "binding of the last atom, against a lone adatom": {"r²SCAN+rVV10": -0.01, "PBEsol": -0.02, "rev-vdW-DF2": 0.11}, "binding per atom, against free atoms": {"r²SCAN+rVV10": 2.78, "PBEsol": 3.04, "rev-vdW-DF2": 2.92}}, "agreement_on_the_sign": {"heaped less flat, for the whole cluster (positive if flat is lower)": "all 3 methods agree", "binding per atom, against lone adatoms": "all 2 methods agree"}, "structures_in_r²SCAN+rVV10": {"surface_cell_ang": [[11.31, 0.0], [0.0, 11.31]], "flat": {"shape": "planar", "raised_atoms": 0, "distances_between_neighbours_ang": [2.99, 3.02, 3.07], "each_atom's_nearest_in_the_slab_ang": ["Ge 2.78", "Ge 2.79", "Ge 2.74"], "heights_over_the_clean_slab's_highest_atom_but_H_ang": [2.25, 2.29, 2.21], "largest_move_of_a_slab_atom_but_H_ang": 0.94, "bader_charge_e": 0.23, "atoms'_Hirshfeld_moments_muB": [0.0, 0.0, 0.0], "moment_of_the_cell_muB": 1.0, "highest_filled_and_lowest_empty_level_on_the_mesh_from_the_vacuum_eV": [-4.6, -3.89], "binding_within_the_cluster_lifted_off_and_frozen_eV": 4.25, "binding_of_that_frozen_cluster_to_the_slab_eV": 4.08, "distance_to_its_periodic_image_ang": 8.2, "atoms_from_its_middle_ang": ["Bi 0.89 1.51 0.00", "Bi 0.83 -1.56 0.04", "Bi -1.72 0.05 -0.04"], "nearest_slab_atoms_ang": ["Ge -1.47 -0.47 -2.72", "Ge 1.33 2.22 -2.65", "Ge 0.34 -2.20 -2.63"]}, "heaped": {"shape": "planar", "raised_atoms": 1, "distances_between_neighbours_ang": [2.97, 2.97], "each_atom's_nearest_in_the_slab_ang": ["Ge 2.81, Ge 2.81", "Ge 4.37", "Ge 2.81, Ge 2.81"], "heights_over_the_clean_slab's_highest_atom_but_H_ang": [1.54, 3.44, 1.53], "largest_move_of_a_slab_atom_but_H_ang": 0.55, "bader_charge_e": 0.32, "atoms'_Hirshfeld_moments_muB": [0.0, 0.9, 0.0], "moment_of_the_cell_muB": 1.0, "highest_filled_and_lowest_empty_level_on_the_mesh_from_the_vacuum_eV": [-4.56, -3.92], "binding_within_the_cluster_lifted_off_and_frozen_eV": 3.36, "binding_of_that_frozen_cluster_to_the_slab_eV": 4.44, "distance_to_its_periodic_image_ang": 8.7, "atoms_from_its_middle_ang": ["Bi -1.60 1.63 -0.63", "Bi 0.00 0.00 1.27", "Bi 1.60 -1.63 -0.64"], "nearest_slab_atoms_ang": ["Ge 2.10 0.37 -2.54", "Ge -2.11 -0.37 -2.54", "Ge -0.38 -2.21 -2.56", "Ge 0.37 2.21 -2.55"]}}, "lone_adatom": {"binding_against_the_free_atom_eV": {"r²SCAN+rVV10": 2.35, "PBEsol": 2.62, "rev-vdW-DF2": 2.61}, "in_r²SCAN+rVV10": {"each_atom's_nearest_in_the_slab_ang": ["Ge 2.74, Ge 2.77, Ge 2.80"], "heights_over_the_clean_slab's_highest_atom_but_H_ang": [0.8], "largest_move_of_a_slab_atom_but_H_ang": 0.56, "bader_charge_e": 0.19, "atoms'_Hirshfeld_moments_muB": [0.0], "moment_of_the_cell_muB": 1.0, "highest_filled_and_lowest_empty_level_on_the_mesh_from_the_vacuum_eV": [-4.75, -4.3]}}, "free_atom's_unpaired_electrons": {"r²SCAN+rVV10": 3.0, "PBEsol": 3.0, "rev-vdW-DF2": 3.0, "HSE06+D3(BJ)": 3.0}, "clean_slab_in_r²SCAN+rVV10": {"band_edges_from_the_vacuum_on_a_2x2_mesh_through_Gamma_eV": [-4.95, -4.65]}, "other_runs": "Those of the lone adatom, the clean slab and the other references are in this pair's record of two atoms, and each smaller cluster's in its own.", "notes_on_the_results": {"doubts": ["Under the lone adatom, a slab atom over 4.5 Å away moved by 0.5 Å, so its energy may include a change of the surface itself.", "Under the flat cluster, a slab atom over 4.5 Å away moved by 0.9 Å, so its energy may include a change of the surface itself.", "The lone adatom is only metastable. A separate search found one that stretches or opens a bond of the surface, and is more strongly bound by 0.22 eV in r²SCAN+rVV10 (9% of its binding)."]}, "run_times": ["relaxations with a learned potential, and not DFT, 4 runs (75 atoms): 1 to 7 s each on one shared H100.", "search for a cluster's structures on the learned potential PET-MAD-S v1.6.0 (75 atoms): 435 s on 8 vCPUs (AMD EPYC).", "search for a cluster's structures on the learned potential PET-OMat-S v1.0.0 (75 atoms): 345 s on 8 vCPUs (AMD EPYC).", "r²SCAN+rVV10 points of a first look at a cluster, in the DFT code, 6 runs (75 atoms): 11 to 12 s each on one H100.", "r²SCAN+rVV10 points of a first look at a cluster (first steps chosen on PET-OMat-S v1.0.0, corrected to them), in the DFT code, 5 runs (75 atoms): 16 to 28 s each on one H100.", "r²SCAN+rVV10 points of a first look at a cluster (first steps chosen on PET-MAD-S v1.6.0, corrected to them), in the DFT code, 3 runs (75 atoms): 19 to 22 s each on one H100.", "r²SCAN+rVV10 points that relax a cluster (first steps chosen on PET-OMat-S v1.0.0, corrected to them), in the DFT code, 2 runs (75 atoms): 18 to 20 s each on one H100.", "r²SCAN+rVV10 points that relax a cluster (first steps chosen on PET-MAD-S v1.6.0, corrected to them), in the DFT code (75 atoms): 19 s on one H100.", "r²SCAN+rVV10 points that relax a cluster, with the search for lower states (first steps chosen on PET-OMat-S v1.0.0, corrected to them), in the DFT code, 2 runs (75 atoms): 30 to 37 s each on one H100.", "PBEsol points that relax a cluster, with the search for lower states (first steps chosen on PET-OMat-S v1.0.0, corrected to them), in the DFT code, 2 runs (75 atoms): 28 to 29 s each on one H100.", "rev-vdW-DF2 points that relax a cluster, with the search for lower states (first steps chosen on PET-OMat-S v1.0.0, corrected to them), in the DFT code, 2 runs (75 atoms): 25 to 34 s each on one H100.", "r²SCAN+rVV10 single points of a cluster lifted off its slab, with the search for lower states, in the DFT code, 2 runs (3 atoms): 12 s each on one H100."]}